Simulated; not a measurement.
{"series": "Wet etching by water, helped by HF, with 3 further water molecules: Si–SiH₃, with OH or SiH₃ on the centre", "what_changes": "the number of SiH₃ groups on the centre", "about": "These values are gathered from the members' own records, and the series may have further members that aren't given here. A pair of members is compared in the methods that have both. The methods disagree on it if two put it in opposite orders, each by more than any stated margin, and it's otherwise too close to tell if one is within that margin. Signs are counted likewise. A percentage is null where the mean size is within the margin. Agreement between methods doesn't show that they're right.", "quantities": [{"quantity": "the free-energy barrier at 25 °C, in kJ/mol, as the largest rise from the separate reactants, their complex or an intermediate", "methods_and_checks": ["Each cluster is a free molecule, whose name gives the bond that breaks after a dash, or as atoms 1 and 2 of its SMILES, and one step's rate isn't a film's etch rate. The functionals' values are def2-TZVPD single points by PySCF 2.15.1, in SMD water unless another continuum is named, on B3LYP-D4's structures, which a learned potential proposed, and with B3LYP-D4's vibrations. Any CCSD(T) is Psi4 1.11's DLPNO, with MP2's correction to the basis limit and ωB97M-V's solvation. The separate reactants are the cluster alone, and the etchant with its waters, each at 1 mol/L but for water, which is pure. Every method's barrier is along the path whose top is the lowest found by ωB97M-V, though it may start from a minimum beside that path, and every method's highest free energy is on that same path, which needn't be the lowest by the other methods. These calculations missed their check against measurements. ωB97M-V's barriers are 13 kJ/mol (17%) off on average for molecules in water, and order 49 of 53 clearly different pairs rightly, but its differences are about as far off as the measured ones are large. Against films' etch rates it's 27 kJ/mol (30%) off for Si, Ge and their compounds, and 44 (54%) too low for metals' oxides. It orders only 24 of 35 clear pairs of films rightly, and wrongly makes nitride faster than silica in dilute HF, and Ge slower than Si in H₂O₂.", "Water's own path also runs in such a bath, so a barrier above water's doesn't mean that this etchant slows the step."], "members": [{"member": "Si(OH)₃–SiH₃", "note": "Associative. Its record lists a doubt.", "ωB97M-V": 105.4, "PBE0-D3(BJ)": 101.9, "r²SCAN-D4": 97.1, "LC-ωPBE-D3(BJ)": 120.0, "CCSD(T)": 119.7, "ωB97M-V in C-PCM": 112.4}, {"member": "Si(SiH₃)(OH)₂–SiH₃", "note": "Direct.", "ωB97M-V": 99.2, "PBE0-D3(BJ)": 95.5, "r²SCAN-D4": 90.5, "LC-ωPBE-D3(BJ)": 113.3, "CCSD(T)": 112.9, "ωB97M-V in C-PCM": 112.5}, {"member": "Si(SiH₃)₂(OH)–SiH₃", "note": "Associative.", "ωB97M-V": 125.6, "PBE0-D3(BJ)": 126.8, "r²SCAN-D4": 122.5, "LC-ωPBE-D3(BJ)": 140.8, "ωB97M-V in C-PCM": 140.1}], "agreement": {"margin": 4.0, "all methods": {"on_each_member's_sign": {"agree": 3, "disagree": 0}, "on_each_pair's_order": {"agree": 2, "disagree": 0, "too_close_to_tell": 1}}, "PBE0-D3(BJ) against ωB97M-V": {"on_each_member's_sign": {"agree": 3, "disagree": 0}, "on_each_pair's_order": {"agree": 3, "disagree": 0}, "mean_difference": -2.0, "mean_absolute_difference_as_percent_of_the_mean_size": 2.5, "mean_absolute_difference_in_changes_between_members_as_percent_of_their_mean_size": 18.6}, "r²SCAN-D4 against ωB97M-V": {"on_each_member's_sign": {"agree": 3, "disagree": 0}, "on_each_pair's_order": {"agree": 3, "disagree": 0}, "mean_difference": -6.7, "mean_absolute_difference_as_percent_of_the_mean_size": 6.1, "mean_absolute_difference_in_changes_between_members_as_percent_of_their_mean_size": 21.2}, "LC-ωPBE-D3(BJ) against ωB97M-V": {"on_each_member's_sign": {"agree": 3, "disagree": 0}, "on_each_pair's_order": {"agree": 3, "disagree": 0}, "mean_difference": 14.6, "mean_absolute_difference_as_percent_of_the_mean_size": 13.3, "mean_absolute_difference_in_changes_between_members_as_percent_of_their_mean_size": 4.2}, "ωB97M-V in C-PCM against ωB97M-V": {"on_each_member's_sign": {"agree": 3, "disagree": 0}, "on_each_pair's_order": {"agree": 2, "disagree": 0, "too_close_to_tell": 1}, "mean_difference": 11.6, "mean_absolute_difference_as_percent_of_the_mean_size": 10.5, "mean_absolute_difference_in_changes_between_members_as_percent_of_their_mean_size": 28.4}, "CCSD(T) against ωB97M-V": {"on_each_member's_sign": {"agree": 2, "disagree": 0}, "on_each_pair's_order": {"agree": 1, "disagree": 0}, "mean_difference": 14.0, "mean_absolute_difference_as_percent_of_the_mean_size": 13.7, "mean_absolute_difference_in_changes_between_members_as_percent_of_their_mean_size": 9.7}}}, {"quantity": "the path's highest free energy above the separate reactants at 25 °C, in kJ/mol", "methods_and_checks": ["Each cluster is a free molecule, whose name gives the bond that breaks after a dash, or as atoms 1 and 2 of its SMILES, and one step's rate isn't a film's etch rate. The functionals' values are def2-TZVPD single points by PySCF 2.15.1, in SMD water unless another continuum is named, on B3LYP-D4's structures, which a learned potential proposed, and with B3LYP-D4's vibrations. Any CCSD(T) is Psi4 1.11's DLPNO, with MP2's correction to the basis limit and ωB97M-V's solvation. The separate reactants are the cluster alone, and the etchant with its waters, each at 1 mol/L but for water, which is pure. Every method's barrier is along the path whose top is the lowest found by ωB97M-V, though it may start from a minimum beside that path, and every method's highest free energy is on that same path, which needn't be the lowest by the other methods. These calculations missed their check against measurements. ωB97M-V's barriers are 13 kJ/mol (17%) off on average for molecules in water, and order 49 of 53 clearly different pairs rightly, but its differences are about as far off as the measured ones are large. Against films' etch rates it's 27 kJ/mol (30%) off for Si, Ge and their compounds, and 44 (54%) too low for metals' oxides. It orders only 24 of 35 clear pairs of films rightly, and wrongly makes nitride faster than silica in dilute HF, and Ge slower than Si in H₂O₂.", "Water's own path also runs in such a bath, so a barrier above water's doesn't mean that this etchant slows the step."], "members": [{"member": "Si(OH)₃–SiH₃", "ωB97M-V": 105.4, "PBE0-D3(BJ)": 101.9, "r²SCAN-D4": 97.1, "LC-ωPBE-D3(BJ)": 120.0, "CCSD(T)": 119.7, "ωB97M-V in C-PCM": 112.4}, {"member": "Si(SiH₃)(OH)₂–SiH₃", "ωB97M-V": 99.2, "PBE0-D3(BJ)": 95.5, "r²SCAN-D4": 90.5, "LC-ωPBE-D3(BJ)": 113.3, "CCSD(T)": 112.9, "ωB97M-V in C-PCM": 112.5}, {"member": "Si(SiH₃)₂(OH)–SiH₃", "ωB97M-V": 125.6, "PBE0-D3(BJ)": 126.8, "r²SCAN-D4": 122.5, "LC-ωPBE-D3(BJ)": 140.8, "ωB97M-V in C-PCM": 140.1}], "agreement": {"margin": 4.0, "all methods": {"on_each_member's_sign": {"agree": 3, "disagree": 0}, "on_each_pair's_order": {"agree": 2, "disagree": 0, "too_close_to_tell": 1}}, "PBE0-D3(BJ) against ωB97M-V": {"on_each_member's_sign": {"agree": 3, "disagree": 0}, "on_each_pair's_order": {"agree": 3, "disagree": 0}, "mean_difference": -2.0, "mean_absolute_difference_as_percent_of_the_mean_size": 2.5, "mean_absolute_difference_in_changes_between_members_as_percent_of_their_mean_size": 18.6}, "r²SCAN-D4 against ωB97M-V": {"on_each_member's_sign": {"agree": 3, "disagree": 0}, "on_each_pair's_order": {"agree": 3, "disagree": 0}, "mean_difference": -6.7, "mean_absolute_difference_as_percent_of_the_mean_size": 6.1, "mean_absolute_difference_in_changes_between_members_as_percent_of_their_mean_size": 21.2}, "LC-ωPBE-D3(BJ) against ωB97M-V": {"on_each_member's_sign": {"agree": 3, "disagree": 0}, "on_each_pair's_order": {"agree": 3, "disagree": 0}, "mean_difference": 14.6, "mean_absolute_difference_as_percent_of_the_mean_size": 13.3, "mean_absolute_difference_in_changes_between_members_as_percent_of_their_mean_size": 4.2}, "ωB97M-V in C-PCM against ωB97M-V": {"on_each_member's_sign": {"agree": 3, "disagree": 0}, "on_each_pair's_order": {"agree": 2, "disagree": 0, "too_close_to_tell": 1}, "mean_difference": 11.6, "mean_absolute_difference_as_percent_of_the_mean_size": 10.5, "mean_absolute_difference_in_changes_between_members_as_percent_of_their_mean_size": 28.4}, "CCSD(T) against ωB97M-V": {"on_each_member's_sign": {"agree": 2, "disagree": 0}, "on_each_pair's_order": {"agree": 1, "disagree": 0}, "mean_difference": 14.0, "mean_absolute_difference_as_percent_of_the_mean_size": 13.7, "mean_absolute_difference_in_changes_between_members_as_percent_of_their_mean_size": 9.7}}}]}